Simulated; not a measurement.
{"formula": "Co8IrS8", "space_group": "Fm-3m", "property": "a calculation that gave no result", "of": {"calculation": "magnetocrystalline anisotropy", "settings": {"functional": "r2SCAN", "self-consistent": false}}, "method": {"name": "magnetocrystalline anisotropy, for the crystal as relaxed in r²SCAN", "program": "dft"}, "caution": "The crystal's structure or ground state is in some doubt; see the notes after the results.", "structure": {"cell": {"a": 9.816}, "sites": [["Co", "32f", 0.3741, 0.3741, 0.3741], ["Ir", "4a", 0, 0, 0], ["S", "8c", 0.25, 0.25, 0.25], ["S", "24e", 0.2429, 0, 0]], "relaxed_in": "r²SCAN", "starting_structure": "a guess, made by putting other elements into another crystal's structure, and relaxing or resizing it with learned potentials"}, "ground_state": {"method": "r²SCAN", "program": "dft", "energy_above_hull_meV_per_atom": 29, "magnetic_order": "antiferromagnetic", "kind_of_order_is_decided_in_this_method": false}, "notes_on_the_results": {"notes": ["The anisotropy is not settled, since the spins' response to spin–orbit coupling comes out unstable. An unstable response may be the method's fault, or the calculated collinear order may be no minimum.", "The remaining notes are on the crystal's structure and ground state.", "The magnetic order is undecided, since the lowest states are too close to rank with confidence. DFT often gives a metal weak moments that the real one lacks, so this one's may not be real."]}, "run_times": {"this_calculation": ["r²SCAN single point with force-theorem magnetic anisotropy, stopped by an error, 3 runs (17 atoms, 6×6×6 k-mesh, spin-polarised): 1.9 to 3.1 min each on 16 vCPUs (Intel Xeon), summing to 7.4 min."]}}